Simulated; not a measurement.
{"material": "P6₃/mmc Ta₂AlC(0001) on I-42m Ag₂ZnSnS₄(103)", "family": "metals on semiconductors and insulators", "design": {"substrate": "Ag2ZnSnS4", "film": "Ta2AlC", "fit": 1}, "method": "One abrupt interface between two stoichiometric slabs in vacuum, at 0 K, with the film strained to the substrate. Indices are on the axes of each space group's standard setting. Each crystal was relaxed beforehand in r²SCAN+rVV10 in VASP. The learned potential PET-MAD ranked its faces and endings, and with D3 chose the arrangement, and but for magnetic metals and some other magnets set the film's thinning and inner displacements and each slab's far face, which DFT holds as they are. r²SCAN+rVV10 in our DFT code (PAW, 480 eV, dipole correction) relaxed up to 6 Å on each side of the interface, and the same atoms of each slab alone, for up to three pairs of endings. The values are those of the pair with the highest work of separation less the cost of its two cuts, which is the potential's less what the bare slabs gain in DFT. Band edges are those of the unstrained bulk crystals in HSE06, plus any spin–orbit shift from r²SCAN in VASP, lined up by the atoms' potentials in each slab's middle, and followed to the interface along any field there.", "check_against_measurements": {"summary": "The barriers were compared with published measurements on 249 pairs, whatever face was measured and with a pair's two barriers related by its measured gap, and were 0.45 eV off for electrons and 0.53 for holes (root mean square), with the largest misses on wide gaps. Their differences between two substrates under one metal beat predicting none, though for electrons only narrowly without the gaps of over 5 eV, but those between two metals on one substrate didn't: they were 0.44 eV off against 0.38, though 70% of those measured at 0.2 eV or more had the right sign. The works were compared with those of 62 pairs, mostly from liquid drops on ceramics or glass and then raised by 28% (the median by which the solid metals' calculated surface energies exceed their liquids' measured surface tensions), and were 0.76 J/m² too high on average, most of all on nitrides, SiC and diamond, and their differences were worse than predicting none (1.04 against 0.54 J/m²). The dipole is unchecked. Where two metals' barriers were calculated to differ by 0.65 eV or more, the measured difference was typically a third of that, so a ranking of metals is the calculation's, and may not hold in real contacts. The 25 electron barriers that were calculated at 0.6 eV or less, with 1.5 eV or more for holes, were 0.5 eV too low on average. About a fifth of the library was added after this comparison: most of its magnets, ordered alloys and semimetals, every crystal of over 24 atoms, and those with Pr, Nd or a noble gas. Eleven electron barriers with those metals, seven of them Cr's, were then 0.77 eV off, or 0.43 without Cr on BN, which was 2.2 eV too low. Three more were stopped unfinished.", "properties": {"electron barrier": {"bar": "missed, with an error in a change of substrate of 0.63 eV, against a bar of 0.40 and 1.31 for predicting no change", "least_change_taken_as_resolved": "0.65 eV"}, "hole barrier": {"bar": "missed, with an error in a change of substrate of 0.80 eV, against a bar of 0.40 and 1.71 for predicting no change", "least_change_taken_as_resolved": "0.8 eV"}}, "failed": {"a barrier's change between two metals on one substrate": "an error of 0.44 eV, against a bar of 0.40 and 0.38 for predicting no change", "work of separation": "an error in a change of 1.04 J/m², against a bar of 0.45 and 0.54 for predicting no change"}}, "known_limit": "Against measurements of liquid metals on crystals with a gap, this method's works of separation did worse than predicting no change. They are those of ideal, clean faces, and can be many times the measured ones, above all on diamond, SiC and nitrides. Our DFT code often warns that a k-mesh, which is shifted off Γ, lacks the crystal's symmetry. For 107 bulk crystals with that warning, the HSE06 gaps were within 0.1 eV of VASP's. Its effect on the slabs is untested.", "warnings": ["Nothing tests how far the two crystals would react in time, or whether this interface could be grown. Other faces, endings or oxygen contents can give very different values."], "caution": "Some of these results are doubtful; see the notes after them.", "substrate": {"formula": "Ag2ZnSnS4", "space_group": "I-42m", "lattice_lengths_A": [5.451, 5.451, 12.152], "face": "(103)", "cells_in_the_ending": 1, "outer_planes_before_relaxing": "SnS, S at 0.6 Å, Ag at 1.1 Å, S at 1.6 Å", "on_the_relaxed_bare_face": "each element's outermost atom lies at a depth of 0.0 Å for S, 0.9 Å for Sn, 1.6 Å for Ag and 1.8 Å for Zn", "hse06_gap_eV": 1.32, "r2scan_rvv10_gap_without_spin_orbit_coupling_eV": 0.64, "spin_orbit_coupling_included": true, "bare_ionisation_energy_eV": 6.16, "bare_electron_affinity_eV": 4.83}, "film": {"formula": "Ta2AlC", "space_group": "P6_3/mmc", "lattice_lengths_A": [3.068, 3.068, 13.912], "face": "(0001)", "cells_in_the_ending": 1, "outer_planes_before_relaxing": "Ta, C at 1.3 Å, Ta at 2.5 Å", "on_the_relaxed_bare_face": "each element's outermost atom lies at a depth of 0.0 Å for Ta, 1.2 Å for C and 4.8 Å for Al", "note": "The lattice lengths are the unstrained crystal's, and the bare levels the strained film's.", "bare_work_function_eV": 5.18}, "fit": "14 cells of Ta₂AlC(0001) on 2 of Ag₂ZnSnS₄(103), with [01-10] along [3-1-1], in 111.0 Å² and 224 atoms; the film is strained by −0.3% and −2.4% in the plane and +1.4% along its normal", "values": {"electron_barrier_eV": 0.89, "hole_barrier_eV": 0.44, "work_of_separation_J_per_m2": 3.4, "shortest_distance_across_A": 2.41, "interface_dipole_eV": -0.54}, "standard_errors": {"electron_barrier_eV": 0.2, "hole_barrier_eV": 0.2, "interface_dipole_eV": 0.2}, "definitions": {"electron_barrier_eV": "The substrate's conduction edge less the Fermi level.", "hole_barrier_eV": "The Fermi level less the substrate's valence edge.", "work_of_separation_J_per_m2": "The energy to part the interface into two relaxed slabs, with the film still strained.", "shortest_distance_across_A": "The shortest distance between an atom of the substrate and one of the film.", "interface_dipole_eV": "How far joining raises the film's levels against the substrate's, from where a common vacuum level puts them.", "standard_errors": "Rough allowances for tied endings, a field in a slab, charge in r²SCAN's bands or a semimetal's gap on the k-mesh. They aren't statistical, and leave out the method's own error."}, "search": ["the learned potential PET-MAD, with D3's dispersion, relaxed 64 placings of 4 pairs of endings, and has a work of separation of 3.50 J/m² for this one", "Ag₂ZnSnS₄ ends, before relaxing and in one cell of its face, in SnS, S at 0.6 Å, Ag at 1.1 Å, S at 1.6 Å", "Ta₂AlC ends, before relaxing and in one cell of its face, in Ta, C at 1.3 Å, Ta at 2.5 Å"], "other_endings": ["in the same DFT with Ag₂ZnSnS₄ ending in Ag, S at 0.5 Å, Zn at 0.8 Å, S at 1.1 Å, which ranks 0.50 J/m² behind: electron barrier 0.52 eV, hole barrier 0.80 eV, dipole −0.13 eV and work of separation 2.89 J/m², with a bare ionisation energy of 6.11 eV for Ag₂ZnSnS₄ and Ta–S nearest across (its joined cell's furthest atom, of Ag, moved 2.10 Å; less sure, for a rearranged joined cell, a rearranged bare slab and the start of a reaction or of mixing)"], "bonding": "shortest distance across 2.41 Å (Ta–S, the film's atom first); contacts within 1.17 times their covalent radii and 0.7 Å of both atoms' shortest: Ta–S 16.2 per nm² at 2.41–2.69 Å, Ta–Sn 2.7 per nm² at 2.77–3.08 Å, Ta–Ag 4.5 per nm² at 2.80–3.12 Å", "structure": {"cell_A": [[2.725, 10.186, 0.0], [-10.901, 0.0, 0.0], [0.0, 0.0, 50.4]], "symbols": "Ag S Zn S Ag S Sn S Ag S Zn S Ag S Sn S Ag S Zn S Ag S Sn S Ag S Zn S Ag S Sn S Ag S Zn S Ag S Sn S Ag S Zn S Ag S Sn S Ag S Zn S Ag S Sn S Ag S Zn S Ag S Sn S Ag S Zn S Ag S Sn S Ag S Zn S Ag S Sn S Ag S Zn S Ag S Sn S Ag S Zn S Ag S Sn S Ag S Zn S Ag S Sn S Ag S Zn S Ag S Sn S Al Ta C Ta Al Ta C Ta Al Ta C Ta Al Ta C Ta Al Ta C Ta Al Ta C Ta Al Ta C Ta Al Ta C Ta Al Ta C Ta Al Ta C Ta Al Ta C Ta Al Ta C Ta Al Ta C Ta Al Ta C Ta Al Ta C Ta Al Ta C Ta Al Ta C Ta Al Ta C Ta Al Ta C Ta Al Ta C Ta Al Ta C Ta Al Ta C Ta Al Ta C Ta Al Ta C Ta Al Ta C Ta Al Ta C Ta Al Ta C Ta Al Ta C Ta", "substrate_atoms": 112, "positions_from_the_learned_potential_A": [[-2.83, 3.3, 8.13], [-4.42, 1.69, 7.53], [-5.95, 10.04, 8.37], [-6.8, 8.09, 7.85], [-5.37, 6.88, 9.26], [-1.18, 4.33, 9.41], [-5.56, 2.15, 9.64], [-1.43, 0.12, 9.86], [-2.36, 8.37, 10.13], [-3.88, 6.3, 11.03], [-2.71, 4.3, 11.23], [-4.04, 2.41, 11.54], [-2.71, 0.29, 12.03], [-6.85, 8.45, 12.57], [-5.45, 6.5, 12.86], [-1.4, 4.54, 13.15], [-5.45, 2.5, 13.68], [-1.33, 0.4, 14.16], [-2.73, 8.68, 14.49], [-4.05, 6.78, 14.82], [-2.73, 4.69, 15.3], [-4.12, 2.64, 15.83], [-2.73, 0.69, 16.11], [-6.85, 8.92, 16.4], [-5.45, 6.87, 16.93], [-1.33, 4.77, 17.41], [-5.45, 2.87, 17.74], [-1.33, 0.97, 18.07], [-2.73, 9.06, 18.55], [-4.12, 7.02, 19.08], [-2.73, 5.06, 19.37], [-4.12, 3.11, 19.66], [-2.73, 1.06, 20.18], [-6.78, 9.15, 20.66], [-5.45, 7.25, 20.99], [-6.78, 5.35, 21.32], [-5.45, 3.25, 21.8], [-1.4, 1.2, 22.33], [-2.73, 9.44, 22.62], [-4.12, 7.48, 22.91], [-2.73, 5.44, 23.43], [-4.05, 3.34, 23.91], [-2.67, 1.52, 24.31], [-6.65, 9.74, 24.48], [-5.71, 7.42, 24.87], [-6.88, 5.38, 25.59], [-5.15, 3.61, 26.16], [-1.2, 1.76, 26.2], [-3.02, 9.85, 26.61], [-4.03, 7.6, 26.88], [-2.54, 6.02, 27.46], [-3.29, 4.43, 29.25], [-1.53, 1.73, 28.65], [-8.69, 1.33, 29.26], [-5.78, 8.6, 28.35], [-7.3, 6.5, 29.22], [-8.28, 3.3, 8.13], [-9.87, 1.69, 7.53], [-0.5, 10.04, 8.37], [-1.35, 8.09, 7.85], [0.08, 6.88, 9.26], [-6.63, 4.33, 9.41], [-0.1, 2.15, 9.64], [-6.88, 0.12, 9.86], [-7.81, 8.37, 10.13], [1.57, 6.3, 11.03], [-8.16, 4.3, 11.23], [-9.49, 2.41, 11.54], [-8.16, 0.29, 12.03], [-1.4, 8.45, 12.57], [0.0, 6.5, 12.86], [-6.85, 4.54, 13.15], [0.0, 2.5, 13.68], [-6.78, 0.4, 14.16], [-8.18, 8.68, 14.49], [1.4, 6.78, 14.82], [-8.18, 4.69, 15.3], [-9.57, 2.64, 15.83], [-8.18, 0.69, 16.11], [-1.4, 8.92, 16.4], [0.0, 6.87, 16.93], [-6.78, 4.77, 17.41], [0.0, 2.87, 17.74], [-6.78, 0.97, 18.07], [-8.18, 9.06, 18.55], [1.33, 7.02, 19.08], [-8.18, 5.06, 19.37], [-9.57, 3.11, 19.66], [-8.18, 1.06, 20.18], [-1.33, 9.15, 20.66], [0.0, 7.25, 20.99], [-1.33, 5.35, 21.32], [0.0, 3.25, 21.8], [-6.85, 1.2, 22.33], [-8.18, 9.44, 22.62], [1.33, 7.48, 22.91], [-8.18, 5.44, 23.43], [-9.5, 3.34, 23.91], [-8.11, 1.56, 24.28], [-1.35, 9.8, 24.61], [-0.43, 7.47, 24.82], [-1.44, 5.36, 25.61], [0.43, 3.73, 26.14], [-6.93, 1.8, 26.28], [-7.87, 9.79, 26.64], [1.27, 7.75, 26.8], [-8.5, 5.76, 27.11], [-9.54, 4.35, 29.24], [-6.21, 2.99, 28.7], [-2.09, 9.79, 29.24], [1.38, 9.1, 28.77], [-1.08, 6.67, 29.25], [-3.25, 4.5, 42.87], [-2.02, 3.29, 40.63], [-1.56, 4.98, 39.36], [-3.24, 4.49, 38.08], [-2.0, 3.27, 35.83], [-3.23, 4.52, 33.6], [-1.56, 5.0, 32.27], [-2.02, 3.27, 31.05], [-6.17, 5.23, 42.87], [-4.94, 4.02, 40.63], [-4.48, 5.71, 39.36], [-6.16, 5.22, 38.08], [-4.92, 4.0, 35.83], [-6.16, 5.21, 33.59], [-4.49, 5.7, 32.31], [-4.94, 4.01, 31.05], [-9.09, 5.96, 42.87], [-7.86, 4.74, 40.63], [-7.4, 6.44, 39.36], [-9.08, 5.95, 38.08], [-7.84, 4.73, 35.83], [-9.09, 5.95, 33.57], [-7.38, 6.43, 32.34], [-7.83, 4.76, 30.96], [-2.47, 1.59, 42.87], [-1.24, 0.38, 40.63], [-0.78, 2.07, 39.36], [-2.47, 1.58, 38.08], [-1.22, 0.36, 35.83], [-2.47, 1.6, 33.58], [-0.76, 2.07, 32.33], [-1.23, 0.4, 31.09], [-5.39, 2.32, 42.87], [-4.16, 1.11, 40.63], [-3.7, 2.8, 39.36], [-5.39, 2.31, 38.08], [-4.14, 1.09, 35.83], [-5.37, 2.31, 33.58], [-3.69, 2.84, 32.3], [-4.18, 1.1, 31.03], [-8.31, 3.04, 42.87], [-7.08, 1.83, 40.63], [-6.62, 3.53, 39.36], [-8.31, 3.04, 38.08], [-7.06, 1.82, 35.83], [-8.31, 3.05, 33.6], [-6.64, 3.53, 32.33], [-7.12, 1.85, 31.08], [-0.33, 3.77, 42.87], [-10.0, 2.56, 40.63], [-9.54, 4.25, 39.36], [-0.32, 3.77, 38.08], [-9.98, 2.54, 35.83], [-0.32, 3.78, 33.55], [-9.51, 4.24, 32.3], [-10.0, 2.58, 30.93], [-1.89, 9.59, 42.87], [-0.66, 8.38, 40.63], [-0.2, 10.07, 39.36], [-1.88, 9.59, 38.08], [-0.64, 8.36, 35.83], [-1.87, 9.59, 33.57], [-0.2, 10.1, 32.28], [-0.67, 8.4, 30.93], [-7.53, 0.13, 42.87], [-3.58, 9.11, 40.63], [-5.84, 0.62, 39.36], [-7.53, 0.13, 38.08], [-3.56, 9.09, 35.83], [-7.51, 0.13, 33.59], [-5.84, 0.61, 32.27], [-3.61, 9.1, 31.05], [-10.45, 0.86, 42.87], [-6.5, 9.84, 40.63], [-8.76, 1.34, 39.36], [-10.45, 0.86, 38.08], [-6.48, 9.82, 35.83], [-10.45, 0.86, 33.6], [-8.78, 1.36, 32.33], [-6.47, 9.87, 31.04], [-1.11, 6.68, 42.87], [0.12, 5.47, 40.63], [0.58, 7.16, 39.36], [-1.1, 6.68, 38.08], [0.14, 5.45, 35.83], [-1.1, 6.7, 33.56], [0.59, 7.18, 32.27], [0.16, 5.48, 31.02], [-4.03, 7.41, 42.87], [-2.8, 6.2, 40.63], [-2.34, 7.89, 39.36], [-4.02, 7.4, 38.08], [-2.78, 6.18, 35.83], [-4.0, 7.4, 33.57], [-2.33, 7.93, 32.26], [-2.78, 6.17, 31.02], [-6.95, 8.14, 42.87], [-5.72, 6.93, 40.63], [-5.26, 8.62, 39.36], [-6.94, 8.13, 38.08], [-5.7, 6.91, 35.83], [-6.95, 8.13, 33.61], [-5.29, 8.63, 32.36], [-5.72, 6.96, 31.07], [1.03, 8.87, 42.87], [-8.64, 7.65, 40.63], [-8.18, 9.35, 39.36], [1.04, 8.86, 38.08], [-8.62, 7.64, 35.83], [1.01, 8.86, 33.57], [-8.17, 9.35, 32.33], [-8.58, 7.66, 31.08]], "relaxed_positions_A": [[-2.83, 3.3, 8.13], [-4.42, 1.69, 7.53], [-5.95, 10.04, 8.37], [-6.8, 8.09, 7.85], [-5.37, 6.88, 9.26], [-1.18, 4.33, 9.41], [-5.56, 2.15, 9.64], [-1.43, 0.12, 9.86], [-2.36, 8.37, 10.13], [-3.88, 6.3, 11.03], [-2.71, 4.3, 11.23], [-4.04, 2.41, 11.54], [-2.71, 0.29, 12.03], [-6.85, 8.45, 12.57], [-5.45, 6.5, 12.86], [-1.4, 4.54, 13.15], [-5.45, 2.5, 13.68], [-1.33, 0.4, 14.16], [-2.73, 8.68, 14.49], [-4.05, 6.78, 14.82], [-2.73, 4.69, 15.3], [-4.12, 2.64, 15.83], [-2.73, 0.69, 16.11], [-6.85, 8.92, 16.4], [-5.45, 6.87, 16.93], [-1.33, 4.77, 17.41], [-5.45, 2.87, 17.74], [-1.33, 0.97, 18.07], [-2.73, 9.06, 18.55], [-4.12, 7.02, 19.08], [-2.73, 5.06, 19.37], [-4.12, 3.11, 19.66], [-2.73, 1.06, 20.18], [-6.78, 9.15, 20.66], [-5.45, 7.25, 20.99], [-6.78, 5.35, 21.32], [-5.45, 3.25, 21.8], [-1.4, 1.2, 22.33], [-2.73, 9.44, 22.62], [-4.12, 7.48, 22.91], [-2.73, 5.44, 23.43], [-4.05, 3.34, 23.91], [-2.67, 1.5, 24.29], [-6.63, 9.74, 24.46], [-5.69, 7.42, 24.9], [-6.89, 5.4, 25.61], [-5.13, 3.62, 26.15], [-1.22, 1.69, 26.2], [-3.2, 9.86, 26.46], [-4.01, 7.58, 26.93], [-2.51, 5.98, 27.45], [-3.29, 4.41, 29.28], [-1.42, 1.83, 28.69], [-8.75, 1.34, 29.26], [-5.76, 8.63, 28.34], [-7.33, 6.56, 29.25], [-8.28, 3.3, 8.13], [-9.87, 1.69, 7.53], [-0.5, 10.04, 8.37], [-1.35, 8.09, 7.85], [0.08, 6.88, 9.26], [-6.63, 4.33, 9.41], [-0.1, 2.15, 9.64], [-6.88, 0.12, 9.86], [-7.81, 8.37, 10.13], [1.57, 6.3, 11.03], [-8.16, 4.3, 11.23], [-9.49, 2.41, 11.54], [-8.16, 0.29, 12.03], [-1.4, 8.45, 12.57], [0.0, 6.5, 12.86], [-6.85, 4.54, 13.15], [0.0, 2.5, 13.68], [-6.78, 0.4, 14.16], [-8.18, 8.68, 14.49], [1.4, 6.78, 14.82], [-8.18, 4.69, 15.3], [-9.57, 2.64, 15.83], [-8.18, 0.69, 16.11], [-1.4, 8.92, 16.4], [0.0, 6.87, 16.93], [-6.78, 4.77, 17.41], [0.0, 2.87, 17.74], [-6.78, 0.97, 18.07], [-8.18, 9.06, 18.55], [1.33, 7.02, 19.08], [-8.18, 5.06, 19.37], [-9.57, 3.11, 19.66], [-8.18, 1.06, 20.18], [-1.33, 9.15, 20.66], [0.0, 7.25, 20.99], [-1.33, 5.35, 21.32], [0.0, 3.25, 21.8], [-6.85, 1.2, 22.33], [-8.18, 9.44, 22.62], [1.33, 7.48, 22.91], [-8.18, 5.44, 23.43], [-9.5, 3.34, 23.91], [-8.08, 1.58, 24.28], [-1.38, 9.78, 24.62], [-0.44, 7.44, 24.78], [-1.42, 5.33, 25.61], [0.42, 3.66, 26.14], [-6.98, 1.86, 26.32], [-7.85, 9.76, 26.6], [1.21, 7.72, 26.82], [-8.56, 5.74, 27.1], [-9.56, 4.37, 29.26], [-6.37, 3.21, 28.72], [-2.12, 9.85, 29.28], [1.51, 9.11, 28.8], [-1.11, 6.71, 29.29], [-3.24, 4.51, 42.9], [-2.01, 3.3, 40.66], [-1.55, 5.0, 39.39], [-3.24, 4.51, 38.1], [-2.0, 3.28, 35.85], [-3.24, 4.52, 33.62], [-1.56, 5.0, 32.3], [-2.04, 3.26, 31.11], [-6.16, 5.24, 42.9], [-4.93, 4.03, 40.66], [-4.47, 5.72, 39.39], [-6.16, 5.24, 38.1], [-4.92, 4.01, 35.85], [-6.16, 5.22, 33.61], [-4.5, 5.71, 32.33], [-4.96, 4.01, 31.08], [-9.08, 5.97, 42.9], [-7.85, 4.76, 40.66], [-7.39, 6.45, 39.39], [-9.08, 5.96, 38.1], [-7.84, 4.74, 35.85], [-9.08, 5.96, 33.6], [-7.38, 6.44, 32.36], [-7.84, 4.77, 30.98], [-2.47, 1.6, 42.9], [-1.23, 0.39, 40.66], [-0.77, 2.09, 39.39], [-2.46, 1.6, 38.1], [-1.22, 0.37, 35.85], [-2.47, 1.61, 33.62], [-0.76, 2.09, 32.36], [-1.23, 0.43, 31.13], [-5.39, 2.33, 42.9], [-4.15, 1.12, 40.66], [-3.69, 2.81, 39.39], [-5.38, 2.32, 38.1], [-4.14, 1.1, 35.85], [-5.38, 2.33, 33.59], [-3.7, 2.84, 32.34], [-4.17, 1.1, 31.1], [-8.31, 3.06, 42.9], [-7.07, 1.85, 40.66], [-6.61, 3.54, 39.39], [-8.3, 3.05, 38.1], [-7.06, 1.83, 35.85], [-8.31, 3.06, 33.61], [-6.65, 3.53, 32.33], [-7.11, 1.86, 31.06], [-0.32, 3.79, 42.9], [-9.99, 2.58, 40.66], [-9.53, 4.27, 39.39], [-0.32, 3.78, 38.1], [-9.98, 2.56, 35.85], [-0.32, 3.79, 33.6], [-9.52, 4.26, 32.32], [-10.02, 2.61, 30.95], [-1.88, 9.61, 42.9], [-0.65, 8.4, 40.66], [-0.19, 10.09, 39.39], [-1.87, 9.6, 38.1], [-0.63, 8.38, 35.85], [-1.87, 9.6, 33.6], [-0.2, 10.1, 32.32], [-0.67, 8.39, 31.02], [-7.53, 0.15, 42.9], [-3.57, 9.12, 40.66], [-5.83, 0.63, 39.39], [-7.52, 0.14, 38.1], [-3.55, 9.11, 35.85], [-7.51, 0.14, 33.61], [-5.85, 0.62, 32.31], [-3.63, 9.09, 31.1], [-10.45, 0.88, 42.9], [-6.49, 9.85, 40.66], [-8.75, 1.36, 39.39], [-10.44, 0.87, 38.1], [-6.47, 9.83, 35.85], [-10.43, 0.88, 33.63], [-8.77, 1.37, 32.32], [-6.48, 9.9, 31.06], [-1.1, 6.7, 42.9], [0.13, 5.49, 40.66], [0.59, 7.18, 39.39], [-1.1, 6.69, 38.1], [0.15, 5.47, 35.85], [-1.1, 6.7, 33.58], [0.61, 7.19, 32.31], [0.15, 5.51, 31.09], [-4.02, 7.42, 42.9], [-2.79, 6.21, 40.66], [-2.33, 7.91, 39.39], [-4.02, 7.42, 38.1], [-2.77, 6.2, 35.85], [-4.0, 7.4, 33.6], [-2.33, 7.93, 32.3], [-2.81, 6.18, 31.05], [-6.94, 8.15, 42.9], [-5.71, 6.94, 40.66], [-5.25, 8.63, 39.39], [-6.94, 8.15, 38.1], [-5.69, 6.92, 35.85], [-6.93, 8.15, 33.64], [-5.29, 8.64, 32.37], [-5.72, 6.98, 31.1], [1.04, 8.88, 42.9], [-8.63, 7.67, 40.66], [-8.17, 9.36, 39.39], [1.05, 8.87, 38.1], [-8.61, 7.65, 35.85], [1.03, 8.87, 33.6], [-8.16, 9.38, 32.37], [-8.56, 7.69, 31.16]], "largest_force_eV_per_A": 0.069}, "notes_on_the_results": {"warnings": ["The Fermi level has reached r²SCAN's own valence band, whose carriers hold it back, so the barriers are less sure. The edges are read just behind the relaxed atoms.", "The joined cell has rearranged, moving an atom of Ag in Ag₂ZnSnS₄ by 2.3 Å, and another search could end elsewhere.", "The crystals have begun to react or mix, and the values include that. These atoms have lost at least half of their shortest bonds to their own crystal, and are bonded to the other: 2 S of Ag₂ZnSnS₄ (from Ag to Ta), 2 S of Ag₂ZnSnS₄ (from Sn to Ta) and 1 Sn of Ag₂ZnSnS₄ (from S to Ta)."]}, "run_times": ["structure search with the learned potential PET-MAD and D3 (224 atoms): 858 s on 16 vCPUs (AMD EPYC).", "r²SCAN+rVV10 potentials and edges of a bulk crystal in our DFT code (8 atoms): 5 s on 16 vCPUs (AMD EPYC).", "HSE06 band edges of a bulk crystal in our DFT code (8 atoms): 12 s on 16 vCPUs (AMD EPYC).", "r²SCAN+rVV10 relaxation of a slab in our DFT code, 5 runs (112 to 224 atoms): 120 to 1,321 s each on 16 vCPUs (Intel Xeon).", "r²SCAN+rVV10 single point of a slab in our DFT code, 2 runs (224 atoms): 383 to 455 s each on 60 vCPUs (AMD EPYC).", "r²SCAN+rVV10 single point of a slab in our DFT code, 3 runs (112 atoms): 194 to 497 s each on 16 vCPUs (Intel Xeon)."]}